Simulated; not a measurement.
{"formula": "BaLa2TeO7", "space_group": "P2_1/c", "property": "orbital make-up of the electronic states", "method": {"name": "r²SCAN, with Löwdin's projections of the states", "program": "our DFT code", "known_error": "In our tests on 61 crystals, our DFT code and VASP agreed within 0.05 eV on a centre and 1 point on a share nine times in ten, but another choice of orbitals often changes a share by 10 to 60% of itself, and typically moves a centre by 0.1 eV, or by 0.3 for an early metal's d and 0.7 for a metal's p."}, "notes": ["Our DFT code projects the states on free atoms' orbitals, made orthogonal by Löwdin's method, and our own script averages over energy, so counts and shares are approximate.", "A shell's centre is the mean energy of the middle 80% of its filled states, over all its element's atoms, and its marks are the means around their 10% and 90% points. Its count includes its share of the bonds, so a formally empty shell has one too.", "What a shell has below the lowest energy that is counted, as in the 2s bands of N, O and F, is left out, so its count can be short.", "Energies are from the valence-band top, and states are counted down to −12 eV, or −17 for Ba 5p and Te 5s. A shell may have gaps between its marks, so its centre is a mean and needn't be a level. Weight in a distant band can pull a mark far out, and the centre too.", "The shares of the highest filled and the lowest empty state are means over any states that are degenerate with them. Those within 0.3 eV can differ, since a flatter band nearby can outweigh that state.", "The rest of the states lies in shells that aren't named, such as most elements' outer s, or in no orbital, as between the atoms. Most metals' empty p shells aren't projected on, so their neighbours' counts and shares take in part of that weight.", "The empty d shell of Ba is projected on for the shares, and not for the counts.", "The d shells of Ba and La are wide enough to take in part of the neighbours' states, so their weight in the filled states can be too high.", "The f shell of La is empty in the free atom, so its count is mixed in from other states, and its weight in the filled states depends much on the projection.", "r²SCAN puts the empty f levels of La too low, so their share of the lowest empty states can be too high.", "These states are calculated without spin–orbit coupling, which would split Ba 5p and Te 5p.", "The remaining notes are on the crystal's structure and ground state.", "The gap in r²SCAN is typically 20 to 30% too narrow, by our tests."], "values": {"filled_shells": {"Ba 5p": {"electrons_per_atom": 5.9, "centre_eV": -10.64, "lower_mark_eV": -11.0, "upper_mark_eV": -9.5}, "La 5d": {"electrons_per_atom": 1.1, "centre_eV": -2.11, "lower_mark_eV": -4.5, "upper_mark_eV": -0.8}, "La 4f": {"electrons_per_atom": 0.2, "centre_eV": -1.18, "lower_mark_eV": -3.2, "upper_mark_eV": -0.3}, "Te 5s": {"electrons_per_atom": 0.7, "centre_eV": -8.61, "lower_mark_eV": -10.5, "upper_mark_eV": -8.5}, "Te 5p": {"electrons_per_atom": 1.2, "centre_eV": -4.77, "lower_mark_eV": -5.0, "upper_mark_eV": -4.4}, "O 2p": {"electrons_per_atom": 4.9, "centre_eV": -1.69, "lower_mark_eV": -4.4, "upper_mark_eV": -0.4}}, "shares_within_0.3_eV_of_the_valence_band_top_percent": {"O 2p": 93, "La 5d": 2, "La 4f": 2, "Ba 5d": 1, "the rest": 3}, "shares_within_0.3_eV_of_the_conduction_band_bottom_percent": {"O 2p": 29, "Te 5s": 22, "La 5d": 11, "La 4f": 9, "Ba 5d": 7, "Te 5p": 1, "the rest": 21}, "shares_of_the_highest_filled_state_percent": {"O 2p": 92, "La 5d": 2, "La 4f": 1, "Ba 5d": 1, "the rest": 4}, "shares_of_the_lowest_empty_state_percent": {"O 2p": 25, "Te 5s": 19, "La 4f": 7, "La 5d": 6, "Ba 5d": 6, "Te 5p": 1, "the rest": 36}}, "structure": {"cell": {"a": 8.933, "b": 5.83, "c": 12.974, "beta": 105.3}, "sites": [["Ba", "4e", 0.0155, 0.0175, 0.3644], ["La", "4e", 0.302, 0.5117, 0.4186], ["La", "4e", 0.4346, 0.0103, 0.631], ["Te", "4e", 0.2185, 0.0212, 0.1628], ["O", "4e", 0.0019, 0.014, 0.1556], ["O", "4e", 0.1935, 0.2428, 0.0469], ["O", "4e", 0.2043, 0.737, 0.5658], ["O", "4e", 0.2433, 0.2171, 0.758], ["O", "4e", 0.2609, 0.6791, 0.7864], ["O", "4e", 0.4403, 0.0339, 0.1782], ["O", "4e", 0.4949, 0.2364, 0.4931]], "relaxed_in": "r²SCAN", "starting_structure": "a guess, made by putting other elements into another crystal's structure, and relaxing or resizing it with learned potentials"}, "ground_state": {"method": "r²SCAN", "program": "our DFT code", "energy_above_hull_meV_per_atom": 0, "magnetic_order": "none"}, "notes_on_the_results": {"notes": ["The highest energy at which Ba 5p holds most of the states is −10.17 eV, and the next band begins 1.40 eV above that."]}, "run_times": {"this_property": ["Our DFT code, r²SCAN single point with density of states, 2 runs (44 atoms, 45 k-points, 350-point k-mesh for the density of states): 2.9 to 3.1 min each on 16 vCPUs (AMD EPYC).", "Of these, the runs added for the analysis of the shells (methods run: r²SCAN) used 49 vCPU-minutes.", "Of these, the runs added for the analysis of the band edges (methods run: r²SCAN) used 46 vCPU-minutes.", "A calculation may also rest on runs that weren't added for it."]}}